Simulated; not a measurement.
{"material": "P4₂/nmc HfO₂(101) on R-3m TlBiS₂(0001)", "family": "junctions of semiconductors and insulators", "design": {"substrate": "TlBiS2", "film": "HfO2 P4_2/nmc", "fit": 1}, "method": "One abrupt interface between two stoichiometric slabs in vacuum, at 0 K, with the film strained to the substrate. Indices are on the axes of each space group's standard setting. Each crystal was relaxed beforehand in r²SCAN+rVV10 in VASP. The learned potential PET-MAD ranked its faces and endings, and with D3 chose the arrangement, and but for magnetic metals and some other magnets set the film's thinning and inner displacements and each slab's far face, which DFT holds as they are. r²SCAN+rVV10 in our DFT code (PAW, 480 eV, dipole correction) relaxed up to 6 Å on each side of the interface, and the same atoms of each slab alone, for up to three pairs of endings. The values are those of the pair with the highest work of separation less the cost of its two cuts, which is the potential's less what the bare slabs gain in DFT. Band edges are those of the unstrained bulk crystals in HSE06, plus any spin–orbit shift, lined up by the atoms' potentials in each slab's middle, and followed to the interface along any field there. The spin–orbit shifts of TlBiS₂ are HSE06's own, on that build. They're how far the whole zone's edges move, against the mean potential, when the coupling is turned on. The spin–orbit shifts of HfO₂ are from r²SCAN in VASP.", "check_against_measurements": {"summary": "The valence offsets were compared with published measurements on 103 pairs, whatever face was measured, and the conduction offsets on 40, many of them derived from measured gaps. They were 0.91 and 0.93 eV off (root mean square). Half of the valence offsets were within 0.38 eV, but 19 missed by over 1 eV, and the worst by 3.9 eV. Sorted afterwards, those with a face that is said to be made neutral by a partly filled plane, or with a warning of a field, did no better than predicting no change, and those with a gap of over 6 eV were about 1.2 eV off. The work and the dipole are unchecked. About a fifth of the library was added after this comparison: most of its magnets, ordered alloys and semimetals, every crystal of over 24 atoms, and those with Pr, Nd or a noble gas.", "properties": {"valence offset": {"bar": "missed, with a mean error in a change of 0.92 eV, against a bar of 0.35 and 1.76 for predicting no change", "least_change_taken_as_resolved": "0.95 eV"}, "conduction offset": {"bar": "missed, with a mean error in a change of 0.70 eV, against a bar of 0.35 and 1.42 for predicting no change", "least_change_taken_as_resolved": "0.95 eV"}}}, "known_limit": "Our DFT code often warns that a k-mesh, which is shifted off Γ, lacks the crystal's symmetry. For 107 bulk crystals with that warning, the HSE06 gaps were within 0.1 eV of VASP's. Its effect on the slabs is untested.", "warnings": ["Nothing tests how far the two crystals would react in time, or whether this interface could be grown. Other faces, endings or oxygen contents can give very different values."], "caution": "Some of these results are doubtful; see the notes after them.", "substrate": {"formula": "TlBiS2", "space_group": "R-3m", "lattice_lengths_A": [4.101, 4.101, 22.053], "face": "(0001)", "cells_in_the_ending": 2, "outer_planes_before_relaxing": "Tl, S₂ at 2.1 Å", "on_the_relaxed_bare_face": "each element's outermost atom lies at a depth of 0.0 Å for Tl, 1.8 Å for S and 3.3 Å for Bi", "hse06_gap_eV": 0.23, "r2scan_rvv10_gap_without_spin_orbit_coupling_eV": 0.58, "spin_orbit_coupling_included": true, "bare_ionisation_energy_eV": 4.28, "bare_electron_affinity_eV": 4.05}, "film": {"formula": "HfO2", "space_group": "P4_2/nmc", "lattice_lengths_A": [3.564, 3.564, 5.152], "face": "(101)", "cells_in_the_ending": 1, "outer_planes_before_relaxing": "O₂, Hf₂ at 0.9 Å, O₂ at 1.6 Å, O₂ at 3.1 Å", "on_the_relaxed_bare_face": "each element's outermost atom lies at a depth of 0.0 Å for O and 0.9 Å for Hf", "note": "The lattice lengths are the unstrained crystal's, and the bare levels the strained film's.", "hse06_gap_eV": 6.3, "r2scan_rvv10_gap_without_spin_orbit_coupling_eV": 5.16, "spin_orbit_coupling_included": true, "bare_ionisation_energy_eV": 8.43, "bare_electron_affinity_eV": 2.13}, "fit": "4 cells of HfO₂(101) on 6 of TlBiS₂(0001), with [1-1-1] along [1-100], in 87.4 Å² and 240 atoms; the film is strained by −0.4% and −1.8% in the plane and +2.0% along its normal", "values": {"valence_offset_eV": -3.77, "conduction_offset_eV": 2.3, "work_of_separation_J_per_m2": 0.26, "shortest_distance_across_A": 2.8, "interface_dipole_eV": 0.38, "alignment": "straddling (type I), with the lower conduction edge in TlBiS₂ and the higher valence edge in TlBiS₂"}, "standard_errors": {}, "definitions": {"valence_offset_eV": "The film's valence edge less the substrate's.", "conduction_offset_eV": "The film's conduction edge less the substrate's.", "work_of_separation_J_per_m2": "The energy to part the interface into two relaxed slabs, with the film still strained.", "shortest_distance_across_A": "The shortest distance between an atom of the substrate and one of the film.", "interface_dipole_eV": "How far joining raises the film's levels against the substrate's, from where a common vacuum level puts them."}, "search": ["the learned potential PET-MAD, with D3's dispersion, relaxed 32 placings, and has a work of separation of 0.34 J/m² for this one", "TlBiS₂(0001) is made neutral by a partly filled outer plane, and ends, before relaxing and in 2 cells of its face, in Tl, S₂ at 2.1 Å", "HfO₂ ends, before relaxing and in one cell of its face, in O₂, Hf₂ at 0.9 Å, O₂ at 1.6 Å, O₂ at 3.1 Å"], "other_endings": [], "bonding": "shortest distance across 2.80 Å (O–Tl, the film's atom first); contacts within 1.17 times their covalent radii and 0.7 Å of both atoms' shortest: Hf–Tl 3.4 per nm² at 3.23–3.52 Å", "structure": {"cell_A": [[-6.151, -3.551, 0.0], [6.151, -10.653, 0.0], [0.0, 0.0, 57.6]], "symbols": "Tl S S Bi Bi S S Tl Tl S S Bi Bi S S Tl Tl S S Bi Bi S S Tl Tl S S Bi Bi S S Tl Tl S S Bi Bi S S Tl Tl S S Bi Bi S S Tl Tl S S Bi Bi S S Tl Tl S S Bi Bi S S Tl Tl S S Bi Bi S S Tl O O Hf Hf O O O O Hf Hf O O O O Hf Hf O O O O Hf Hf O O O O Hf Hf O O O O Hf Hf O O O O Hf Hf O O O O Hf Hf O O O O Hf Hf O O O O Hf Hf O O O O Hf Hf O O O O Hf Hf O O O O Hf Hf O O O O Hf Hf O O O O Hf Hf O O O O Hf Hf O O O O Hf Hf O O O O Hf Hf O O O O Hf Hf O O O O Hf Hf O O O O Hf Hf O O O O Hf Hf O O O O Hf Hf O O O O Hf Hf O O O O Hf Hf O O O O Hf Hf O O O O Hf Hf O O O O Hf Hf O O", "substrate_atoms": 72, "positions_from_the_learned_potential_A": [[-0.05, -7.13, 7.06], [-2.0, -8.25, 8.95], [-0.07, -4.77, 8.9], [2.04, -5.92, 10.49], [-2.07, -5.92, 10.49], [0.07, -7.06, 12.08], [1.98, -3.59, 12.04], [-0.0, -4.73, 14.17], [-2.05, -8.29, 14.17], [-2.05, -5.92, 16.28], [2.05, -5.92, 16.28], [-4.1, -7.1, 17.85], [-0.0, -7.1, 17.85], [0.0, -4.73, 19.42], [-2.05, -8.29, 19.42], [2.05, -5.92, 21.53], [-2.05, -5.92, 21.53], [-0.06, -7.14, 23.52], [-4.07, -7.02, 23.57], [-2.04, -8.29, 25.15], [-0.0, -4.74, 25.15], [1.99, -5.97, 26.67], [-1.99, -5.94, 26.69], [0.02, -7.2, 28.47], [-2.1, -3.58, 7.06], [-4.05, -4.7, 8.95], [4.03, -11.87, 8.9], [-0.01, -2.37, 10.49], [2.03, -13.03, 10.49], [-1.99, -3.51, 12.08], [6.08, -10.69, 12.04], [-2.05, -1.18, 14.17], [-4.1, -4.73, 14.17], [-4.1, -2.37, 16.28], [-0.0, -2.37, 16.28], [-6.15, -3.55, 17.85], [-2.05, -3.55, 17.85], [-2.05, -1.18, 19.42], [-4.1, -4.73, 19.42], [-0.0, -2.37, 21.53], [-4.1, -2.37, 21.53], [-2.09, -3.57, 23.52], [-6.08, -3.56, 23.55], [-4.11, -4.75, 25.15], [4.12, -11.82, 25.14], [-0.0, -2.37, 26.63], [2.09, -12.89, 26.77], [-1.94, -3.41, 28.59], [2.0, -10.69, 7.06], [0.05, -11.8, 8.95], [1.98, -8.32, 8.9], [4.09, -9.47, 10.49], [-0.02, -9.48, 10.49], [2.12, -10.61, 12.08], [4.03, -7.14, 12.04], [2.05, -8.29, 14.17], [-0.0, -11.84, 14.17], [-0.0, -9.47, 16.28], [4.1, -9.47, 16.28], [-2.05, -10.65, 17.85], [2.05, -10.65, 17.85], [2.05, -8.29, 19.42], [0.0, -11.84, 19.42], [4.1, -9.47, 21.53], [-0.0, -9.47, 21.53], [2.01, -10.69, 23.51], [-2.02, -10.66, 23.53], [0.01, -11.84, 25.14], [2.08, -8.29, 25.14], [4.06, -9.49, 26.66], [0.02, -9.51, 26.63], [2.16, -10.65, 28.64], [1.23, -11.12, 50.54], [4.17, -9.56, 50.35], [-0.9, -11.22, 49.62], [-0.91, -0.61, 49.67], [0.21, -12.86, 49.0], [3.12, -11.39, 48.78], [5.33, -11.12, 47.6], [-1.01, -11.43, 47.36], [3.17, -11.29, 46.73], [0.1, -13.06, 46.71], [1.21, -11.13, 46.1], [4.11, -9.68, 45.83], [0.18, -12.93, 44.62], [3.04, -11.51, 44.34], [4.16, -9.59, 43.77], [1.1, -11.33, 43.69], [-0.86, -0.53, 43.13], [-1.07, -11.53, 42.84], [1.18, -11.21, 41.63], [4.04, -9.79, 41.35], [-1.0, -11.41, 40.78], [-0.98, -0.73, 40.7], [0.13, -13.01, 40.14], [-0.08, -9.81, 39.85], [-0.9, -0.61, 38.64], [-1.12, -11.61, 38.36], [3.08, -11.47, 37.79], [0.01, -13.21, 37.71], [1.13, -11.29, 37.15], [3.99, -9.86, 36.86], [0.06, -13.11, 35.63], [-0.1, -9.93, 35.27], [4.07, -9.75, 34.83], [1.01, -11.54, 34.62], [-1.0, -0.67, 34.02], [-1.06, -11.85, 33.71], [1.27, -11.44, 32.55], [3.89, -10.0, 32.03], [-1.09, -11.63, 31.7], [-1.14, -1.04, 31.74], [0.08, -13.16, 30.98], [-0.13, -9.86, 30.97], [-1.85, -2.24, 50.54], [-5.06, -4.24, 50.35], [-3.97, -2.34, 49.62], [-3.99, -5.94, 49.67], [-2.86, -3.98, 49.0], [0.05, -2.51, 48.78], [-3.9, -5.79, 47.6], [-4.08, -2.55, 47.36], [0.1, -2.41, 46.73], [-2.97, -4.18, 46.71], [-1.86, -2.25, 46.1], [-5.12, -4.36, 45.83], [-2.9, -4.05, 44.62], [-0.03, -2.63, 44.34], [-5.07, -4.26, 43.77], [-1.98, -2.45, 43.69], [-3.94, -5.86, 43.13], [-4.15, -2.66, 42.84], [-1.9, -2.33, 41.63], [-5.19, -4.46, 41.35], [-4.07, -2.54, 40.78], [-4.06, -6.05, 40.7], [-2.94, -4.13, 40.14], [3.0, -11.58, 39.85], [-3.98, -5.93, 38.64], [-4.19, -2.73, 38.36], [-0.0, -2.59, 37.79], [-3.06, -4.33, 37.71], [-1.95, -2.41, 37.15], [-5.23, -4.53, 36.86], [-3.01, -4.24, 35.64], [2.96, -11.62, 35.33], [-5.21, -4.39, 34.78], [-2.1, -2.63, 34.77], [-4.07, -6.0, 34.09], [-4.24, -2.81, 33.88], [-2.01, -2.6, 32.73], [-5.27, -4.57, 32.37], [-4.14, -2.73, 31.76], [-4.16, -6.21, 31.88], [-3.04, -4.46, 31.1], [3.28, -12.23, 30.61], [1.23, -4.02, 50.54], [-1.98, -6.01, 50.35], [-0.9, -4.12, 49.62], [-0.91, -7.72, 49.67], [0.21, -5.75, 49.0], [-3.03, -7.83, 48.78], [-0.83, -7.57, 47.6], [-1.01, -4.33, 47.36], [-2.98, -7.74, 46.73], [0.1, -5.95, 46.71], [1.21, -4.03, 46.1], [-2.05, -6.13, 45.83], [0.18, -5.83, 44.62], [-3.11, -7.96, 44.34], [-1.99, -6.04, 43.77], [1.1, -4.23, 43.69], [-0.86, -7.63, 43.13], [-1.07, -4.43, 42.84], [1.18, -4.11, 41.63], [-2.11, -6.23, 41.35], [-1.0, -4.31, 40.78], [-0.98, -7.83, 40.7], [0.13, -5.91, 40.14], [-0.08, -2.71, 39.85], [-0.9, -7.71, 38.64], [-1.12, -4.51, 38.36], [-3.08, -7.91, 37.79], [0.01, -6.1, 37.71], [1.13, -4.18, 37.15], [-2.16, -6.31, 36.86], [0.08, -6.03, 35.65], [-0.12, -2.74, 35.36], [-2.11, -6.17, 34.8], [0.97, -4.39, 34.78], [-1.0, -7.83, 34.15], [-1.11, -4.58, 33.93], [1.07, -4.33, 32.72], [-2.17, -6.37, 32.52], [-1.05, -4.47, 31.86], [-1.18, -8.04, 31.89], [0.02, -6.06, 31.09], [-0.1, -2.87, 30.93], [-1.85, -9.34, 50.54], [1.09, -7.79, 50.35], [2.18, -5.9, 49.62], [2.16, -9.49, 49.67], [3.29, -7.53, 49.0], [0.05, -9.61, 48.78], [2.25, -9.35, 47.6], [2.07, -6.1, 47.36], [0.1, -9.51, 46.73], [3.18, -7.73, 46.71], [-1.86, -9.36, 46.1], [1.03, -7.91, 45.83], [3.26, -7.6, 44.62], [-0.03, -9.73, 44.34], [1.08, -7.81, 43.77], [-1.98, -9.55, 43.69], [2.21, -9.41, 43.13], [2.0, -6.21, 42.84], [-1.9, -9.43, 41.63], [0.96, -8.01, 41.35], [2.08, -6.09, 40.78], [2.09, -9.6, 40.7], [3.21, -7.68, 40.14], [-3.15, -8.03, 39.85], [2.17, -9.48, 38.64], [1.96, -6.29, 38.36], [-0.0, -9.69, 37.79], [3.09, -7.88, 37.71], [-1.95, -9.51, 37.15], [0.92, -8.08, 36.86], [3.21, -7.82, 35.62], [-3.2, -8.08, 35.39], [0.97, -7.96, 34.79], [-2.11, -9.69, 34.78], [2.15, -9.53, 34.0], [1.95, -6.34, 33.93], [-2.03, -9.67, 32.72], [0.84, -8.02, 32.49], [2.0, -6.15, 31.85], [1.87, -9.6, 31.84], [3.02, -7.82, 31.07], [-3.16, -8.11, 30.96]], "relaxed_positions_A": [[-0.05, -7.13, 7.06], [-2.0, -8.25, 8.95], [-0.07, -4.77, 8.9], [2.04, -5.92, 10.49], [-2.07, -5.92, 10.49], [0.07, -7.06, 12.08], [1.98, -3.59, 12.04], [0.0, -4.73, 14.17], [-2.05, -8.29, 14.17], [-2.05, -5.92, 16.28], [2.05, -5.92, 16.28], [-4.1, -7.1, 17.85], [0.0, -7.1, 17.85], [0.0, -4.73, 19.42], [-2.05, -8.29, 19.42], [2.05, -5.92, 21.53], [-2.05, -5.92, 21.53], [-0.09, -7.15, 23.66], [-4.09, -7.06, 23.68], [-2.03, -8.3, 25.17], [-0.02, -4.74, 25.26], [1.89, -6.05, 26.87], [-2.04, -5.96, 26.77], [-0.11, -7.26, 28.43], [-2.1, -3.58, 7.06], [-4.05, -4.7, 8.95], [4.03, -11.87, 8.9], [-0.01, -2.37, 10.49], [2.03, -13.03, 10.49], [-1.99, -3.51, 12.08], [6.08, -10.69, 12.04], [-2.05, -1.18, 14.17], [-4.1, -4.73, 14.17], [-4.1, -2.37, 16.28], [0.0, -2.37, 16.28], [-6.15, -3.55, 17.85], [-2.05, -3.55, 17.85], [-2.05, -1.18, 19.42], [-4.1, -4.73, 19.42], [0.0, -2.37, 21.53], [-4.1, -2.37, 21.53], [-2.07, -3.58, 23.63], [-6.1, -3.57, 23.63], [-4.11, -4.75, 25.18], [4.12, -11.82, 25.21], [0.01, -2.35, 26.71], [2.07, -12.87, 26.86], [-1.94, -3.45, 28.54], [2.0, -10.69, 7.06], [0.05, -11.8, 8.95], [1.98, -8.32, 8.9], [4.09, -9.47, 10.49], [-0.02, -9.48, 10.49], [2.12, -10.61, 12.08], [4.03, -7.14, 12.04], [2.05, -8.29, 14.17], [0.0, -11.84, 14.17], [0.0, -9.47, 16.28], [4.1, -9.47, 16.28], [-2.05, -10.65, 17.85], [2.05, -10.65, 17.85], [2.05, -8.29, 19.42], [0.0, -11.84, 19.42], [4.1, -9.47, 21.53], [0.0, -9.47, 21.53], [2.03, -10.68, 23.6], [-2.05, -10.64, 23.63], [0.04, -11.84, 25.17], [2.08, -8.3, 25.23], [4.09, -9.48, 26.73], [0.0, -9.54, 26.71], [2.17, -10.56, 28.61], [1.28, -11.02, 50.48], [4.22, -9.46, 50.29], [-0.85, -11.12, 49.57], [-0.86, -0.51, 49.61], [0.27, -12.76, 48.94], [3.17, -11.29, 48.72], [5.38, -11.02, 47.54], [-0.96, -11.33, 47.3], [3.23, -11.19, 46.67], [0.16, -12.96, 46.65], [1.26, -11.03, 46.04], [4.16, -9.58, 45.77], [0.23, -12.83, 44.56], [3.1, -11.41, 44.28], [4.21, -9.49, 43.71], [1.15, -11.23, 43.63], [-0.81, -0.43, 43.07], [-1.02, -11.43, 42.78], [1.23, -11.11, 41.57], [4.09, -9.69, 41.29], [-0.94, -11.31, 40.72], [-0.93, -0.63, 40.64], [0.18, -12.91, 40.08], [-0.02, -9.71, 39.79], [-0.85, -0.51, 38.58], [-1.06, -11.51, 38.3], [3.13, -11.37, 37.73], [0.07, -13.11, 37.65], [1.18, -11.19, 37.09], [4.05, -9.76, 36.8], [0.11, -12.99, 35.56], [-0.04, -9.9, 35.26], [4.1, -9.63, 34.75], [1.07, -11.44, 34.57], [-0.95, -0.55, 34.0], [-1.09, -11.67, 33.66], [1.25, -11.35, 32.48], [3.89, -9.92, 32.03], [-1.06, -11.55, 31.64], [-1.09, -0.9, 31.68], [0.08, -13.15, 31.0], [-0.12, -9.83, 30.84], [-1.79, -2.14, 50.48], [-5.01, -4.14, 50.29], [-3.92, -2.24, 49.57], [-3.93, -5.84, 49.61], [-2.81, -3.88, 48.94], [0.1, -2.41, 48.72], [-3.85, -5.69, 47.54], [-4.03, -2.45, 47.3], [0.15, -2.31, 46.67], [-2.92, -4.08, 46.65], [-1.81, -2.15, 46.04], [-5.07, -4.26, 45.77], [-2.84, -3.95, 44.56], [0.02, -2.53, 44.28], [-5.01, -4.16, 43.71], [-1.92, -2.35, 43.63], [-3.89, -5.76, 43.07], [-4.1, -2.55, 42.78], [-1.85, -2.23, 41.57], [-5.14, -4.36, 41.29], [-4.02, -2.44, 40.72], [-4.0, -5.95, 40.64], [-2.89, -4.03, 40.08], [3.05, -11.48, 39.79], [-3.93, -5.83, 38.58], [-4.14, -2.63, 38.3], [0.05, -2.49, 37.73], [-3.01, -4.23, 37.65], [-1.9, -2.31, 37.09], [-5.18, -4.43, 36.8], [-2.97, -4.12, 35.59], [3.0, -11.52, 35.28], [-5.15, -4.3, 34.69], [-2.05, -2.52, 34.71], [-4.0, -5.91, 34.04], [-4.17, -2.71, 33.81], [-1.94, -2.48, 32.69], [-5.22, -4.5, 32.38], [-4.08, -2.64, 31.72], [-4.08, -6.13, 31.84], [-2.98, -4.41, 31.16], [3.33, -12.16, 30.59], [1.28, -3.92, 50.48], [-1.93, -5.91, 50.29], [-0.85, -4.02, 49.57], [-0.86, -7.62, 49.61], [0.27, -5.65, 48.94], [-2.98, -7.73, 48.72], [-0.77, -7.47, 47.54], [-0.96, -4.23, 47.3], [-2.92, -7.64, 46.67], [0.16, -5.85, 46.65], [1.26, -3.93, 46.04], [-1.99, -6.03, 45.77], [0.23, -5.73, 44.56], [-3.06, -7.86, 44.28], [-1.94, -5.94, 43.71], [1.15, -4.13, 43.63], [-0.81, -7.53, 43.07], [-1.02, -4.33, 42.78], [1.23, -4.0, 41.57], [-2.06, -6.13, 41.29], [-0.94, -4.21, 40.72], [-0.93, -7.73, 40.64], [0.18, -5.81, 40.08], [-0.02, -2.61, 39.79], [-0.85, -7.61, 38.58], [-1.06, -4.41, 38.3], [-3.02, -7.81, 37.73], [0.07, -6.0, 37.65], [1.18, -4.08, 37.09], [-2.1, -6.21, 36.8], [0.16, -5.89, 35.6], [-0.07, -2.64, 35.3], [-2.03, -6.12, 34.72], [1.03, -4.29, 34.73], [-0.95, -7.78, 34.44], [-1.09, -4.5, 33.85], [1.14, -4.25, 32.67], [-2.08, -6.46, 32.5], [-0.97, -4.34, 31.8], [-1.16, -7.95, 31.41], [0.06, -5.95, 31.01], [-0.01, -2.77, 30.91], [-1.79, -9.24, 50.48], [1.14, -7.69, 50.29], [2.23, -5.8, 49.57], [2.22, -9.39, 49.61], [3.34, -7.43, 48.94], [0.1, -9.51, 48.72], [2.3, -9.24, 47.54], [2.12, -6.0, 47.3], [0.15, -9.41, 46.67], [3.23, -7.63, 46.65], [-1.81, -9.26, 46.04], [1.08, -7.81, 45.77], [3.31, -7.5, 44.56], [0.02, -9.63, 44.28], [1.14, -7.71, 43.71], [-1.92, -9.45, 43.63], [2.26, -9.31, 43.07], [2.06, -6.11, 42.78], [-1.85, -9.33, 41.57], [1.02, -7.91, 41.29], [2.13, -5.99, 40.72], [2.15, -9.5, 40.64], [3.26, -7.58, 40.08], [-3.1, -7.93, 39.79], [2.22, -9.38, 38.58], [2.01, -6.19, 38.3], [0.05, -9.59, 37.73], [3.14, -7.78, 37.65], [-1.9, -9.41, 37.09], [0.97, -7.98, 36.8], [3.26, -7.72, 35.58], [-3.21, -8.03, 35.34], [1.02, -7.87, 34.73], [-2.03, -9.58, 34.65], [2.17, -9.45, 33.95], [2.03, -6.31, 33.83], [-1.96, -9.41, 32.6], [0.72, -7.98, 32.44], [2.03, -6.04, 31.77], [1.86, -9.49, 31.78], [3.03, -7.73, 31.09], [-3.19, -8.0, 30.78]], "largest_force_eV_per_A": 0.074}, "notes_on_the_results": {"warnings": ["TlBiS₂'s bare levels, and so the dipole, are those of its partly filled plane, and may be far from a real surface's. So may the line-up, where the crystals hardly bond.", "Spin–orbit coupling may close or invert TlBiS₂'s gap, so its edges may be out by a few tenths of an eV.", "The slab of HfO₂ carries a field, by which its levels are put 0.15 eV lower at the interface than in its middle. The values are less sure for that.", "The comparison with measurements had no search of the whole zone, and took every spin–orbit shift from r²SCAN, so it doesn't test how the edges of TlBiS₂ are found here."]}, "run_times": ["structure search with the learned potential PET-MAD and D3 (240 atoms): 803 s on 16 vCPUs (AMD EPYC).", "r²SCAN+rVV10 potentials and edges of a bulk crystal in our DFT code, 2 runs (4 to 6 atoms): 4 to 7 s each on 16 vCPUs (AMD EPYC, Intel Xeon).", "HSE06 band edges of a bulk crystal in our DFT code, 2 runs (4 to 6 atoms): 7 to 9 s each on 16 vCPUs (AMD EPYC, Intel Xeon).", "r²SCAN+rVV10 relaxation of a slab in our DFT code, 3 runs (72 to 240 atoms): 55 to 1,995 s each on 16 vCPUs (AMD EPYC).", "r²SCAN+rVV10 single point of a slab in our DFT code, 3 runs (72 to 240 atoms): 31 to 510 s each on 16 vCPUs (AMD EPYC).", "HSE06 band edges of TlBiS₂, at listed points and over the zone, in our DFT code (4 atoms): 13 s on 16 vCPUs (AMD EPYC).", "HSE06 band edges of TlBiS₂ over the zone, without and with spin–orbit coupling, each started from r²SCAN, in our DFT code (4 atoms): 46 s on 16 vCPUs (Intel Xeon).", "HSE06 band edges of HfO₂, at listed points and over the zone, in our DFT code (6 atoms): 7 s on 16 vCPUs (AMD EPYC)."]}